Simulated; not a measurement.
{"series": "Pairs of a vacancy of O with a defect on a site of O in bixbyite Y2O3, at the charge 0", "what_changes": "the partner", "about": "These values are gathered from the members' own records, and the series may have further members that aren't given here. A pair of members is compared in the methods that have both. The methods disagree on it if two put it in opposite orders, each by more than any stated margin, and it's otherwise too close to tell if one is within that margin. Signs are counted likewise. A percentage is null where the mean size is within the margin. Agreement between methods doesn't show that they're right.", "quantities": [{"quantity": "the relaxation volume, in Å³", "methods_and_checks": ["Plane-wave PAW DFT, from supercells' stresses, with each method on its own lattice. Against measurements, and as a share of their mean size, HSE06 missed the volumes of 12 dopants in Si, Ge, GaAs and diamond by 20% on average, the pressure shifts of 16 levels in Si, Ge, GaAs and InP by 19%, and the traceless dipoles of 6 defects in Si and diamond by 26%, with every clear sign right. Most of those levels' shifts are largely the band's own. No other host was checked, and so no oxide or nitride."], "members": [{"member": "N on a site of O", "HSE06": 3.7, "DD-r²SCAN": 3.7, "r²SCAN": 3.7}, {"member": "a vacancy of O", "HSE06": 2.2, "DD-r²SCAN": 2.3, "r²SCAN": 2.2}], "agreement": {"margin": 0.7, "all methods": {"on_each_member's_sign": {"agree": 2, "disagree": 0}, "on_each_pair's_order": {"agree": 1, "disagree": 0}}, "DD-r²SCAN against HSE06": {"on_each_member's_sign": {"agree": 2, "disagree": 0}, "on_each_pair's_order": {"agree": 1, "disagree": 0}, "mean_difference": 0.05, "mean_absolute_difference_as_percent_of_the_mean_size": 1.7, "mean_absolute_difference_in_changes_between_members_as_percent_of_their_mean_size": 6.7}, "r²SCAN against HSE06": {"on_each_member's_sign": {"agree": 2, "disagree": 0}, "on_each_pair's_order": {"agree": 1, "disagree": 0}, "mean_difference": 0.0, "mean_absolute_difference_as_percent_of_the_mean_size": 0.0, "mean_absolute_difference_in_changes_between_members_as_percent_of_their_mean_size": 0.0}}}]}